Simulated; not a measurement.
{"formula": "Y7Ru2Se2", "space_group": "Imm2", "property": "plasma frequency and Fermi velocity", "method": {"name": "r²SCAN", "program": "The DFT code and BoltzTraP2 26.3.1", "known_error": "In our tests on 28 metals, its plasma frequencies missed the measured ones by 13% in the median and were mostly too high, most of all in the magnets Fe and FeSn, at 1.7 and 2.6 times the measured."}, "notes": ["BoltzTraP2 interpolated the bands from 359 irreducible k-points. The sums over the Fermi surface are at 300 K, without spin–orbit coupling. The plasma frequency is Drude's, unscreened. All electrons are taken to have one mean free path λ, which isn't calculated. Correlations that make electrons heavier are left out.", "These are the figures of the magnetic order that is given, and can change much with that order."], "caution": "The crystal's structure or ground state is in some doubt; see the notes after the results.", "structure": {"cell": {"a": 3.908, "b": 15.292, "c": 9.2}, "sites": [["Y", "2a", 0, 0, 0], ["Y", "4d", 0, 0.1248, 0.411], ["Y", "4d", 0, 0.316, 0.6214], ["Y", "4d", 0, 0.3587, 0.2542], ["Ru", "4d", 0, 0.2409, 0.9259], ["Se", "2a", 0, 0, 0.6591], ["Se", "2b", 0, 0.5, 0.7544]], "relaxed_in": "r²SCAN", "starting_structure": "a guess, made by putting other elements into another crystal's structure, and relaxing or resizing it with learned potentials"}, "values": {"plasma_frequency_eV": 1.33, "rms_fermi_velocity_1e5_m_per_s": 1.85, "resistivity_times_mean_free_path_1e-16_ohm_m2": 56.6, "lowest_plasma_frequency_eV": 1.04, "highest_plasma_frequency_eV": 1.48, "resistivity_times_mean_free_path_along_best_axis_1e-16_ohm_m2": 47.7, "resistivity_times_mean_free_path_along_worst_axis_1e-16_ohm_m2": 86.8, "spin_polarisation_of_current_percent": -29}, "ground_state": {"method": "r²SCAN", "program": "dft", "energy_above_hull_meV_per_atom": 24, "magnetic_order": "ferromagnetic"}, "notes_on_the_results": {"notes": ["The plasma frequency is 1.48 eV along c, 1.43 along a and 1.04 along b, with a root mean square of 1.33.", "The resistivity times λ is 47.7 × 10⁻¹⁶ Ω m² along a, 48.7 along c and 86.8 along b, with a harmonic mean of 56.6.", "The mean plasma frequency is 0.80 eV for the majority spin and 1.07 eV for the minority spin, which add in squares. In these sums the two spins have 0.14 and 0.35 states per eV and atom, with root-mean-square velocities of 2.08 and 1.76 × 10⁵ m/s. With one relaxation time, the current's spin polarisation is 29%, in favour of the minority spin.", "The remaining notes are on the crystal's structure and ground state.", "DFT often gives a metal weak moments that the real one lacks, so this one's may not be real."]}, "run_times": {"this_property": ["r²SCAN single point with band energies, 5 runs (11 atoms, 400 k-points, spin-polarised): from 79 s (bands at 60 k-points) to 2.5 min (bands at 320 k-points) on 16 vCPUs (AMD EPYC), summing to 9.2 min.", "BoltzTraP2, band interpolation and Boltzmann transport, 3 runs (11 atoms, 16 bands): from 5 s (60 irreducible k-points) to 7 s (359 irreducible k-points) on 4 vCPUs (AMD EPYC), summing to 17 s.", "Together these used 2.5 vCPU-hours."]}}